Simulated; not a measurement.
{"formula": "EuAu2Cl8", "space_group": "I422", "property": "Bader charges", "method": {"name": "r²SCAN+rVV10, with Bader's analysis of the density", "program": "our DFT code", "known_error": "In our tests on over 100 crystals, our DFT code's and VASP's mean charges of an element differed by 0.01 e in the median, and by about 0.3 e at most, in perchlorates, where our DFT code's match a calculation with all the electrons."}, "notes": ["A Bader charge is not an oxidation state: in a salt it's usually smaller, and in an alloy it also counts how the atoms share the space.", "Our own script averages the atoms' charges, and gives any maximum of the density on a bond between two like atoms of a non-metal or metalloid to those atoms.", "Electrons between the atoms, as in an electride, count as an atom's unless the density has a maximum there.", "The values leave out spin–orbit coupling.", "The remaining notes are on the crystal's structure and ground state.", "r²SCAN can make the volume of a compound of divalent Eu 5% too small."], "caution": "The crystal's structure or ground state is in some doubt; see the notes after the results.", "values": {"mean_charges_e": {"Eu": 1.81, "Au": 0.84, "Cl": -0.44}, "mean_basin_volumes_Å3": {"Eu": 18.6, "Au": 19.8, "Cl": 27.0}}, "structure": {"cell": {"a": 6.795, "c": 12.183}, "sites": [["Eu", "2a", 0, 0, 0], ["Au", "4d", 0, 0.5, 0.25], ["Cl", "16k", 0.1763, 0.3286, 0.8828]], "relaxed_in": "r²SCAN+rVV10", "starting_structure": "a guess, made by putting other elements into another crystal's structure, and relaxing or resizing it with learned potentials"}, "ground_state": {"method": "r²SCAN+rVV10", "program": "our DFT code", "energy_above_hull_meV_per_atom": 5, "magnetic_order": "antiferromagnetic"}, "notes_on_the_results": {"notes": ["The basins leave out 3% of the cell, where the density is under 0.001 electrons per bohr³.", "The remaining notes are on the crystal's structure and ground state.", "r²SCAN puts europium's filled 4f states too high, which often closes a gap. In that functional the crystal's electrons nearly fill whole bands, so the real one may well be a semiconductor.", "Spin–orbit coupling takes the ground state's density of states at the Fermi level from 0.55 to 0.81 per eV per atom. So large a change may come from a sharp peak, and is then unreliable.", "r²SCAN+rVV10 can choose the wrong magnetic order in a metal."]}, "run_times": {"this_property": ["Our DFT code, r²SCAN+rVV10 single point with Bader charges (22 atoms, 150 k-points, spin-polarised): 90 s on 16 vCPUs (Intel Xeon)."]}}